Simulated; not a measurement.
{"title": "Cl dissolved in V, between its sites and at its vacancies", "series": ["Cl in elemental metals, at vacancies", "Cl in elemental metals, between the sites", "Light impurities in V, at vacancies", "Light impurities in V, between the sites"], "method": "Plane-wave PAW DFT in VASP 6.6.1, in a neutral periodic cell of the ideal crystal, of fixed size, with no spin–orbit coupling. The supercells have no spin, though PBEsol tested the guest's main structures for a moment. The learned potentials PET-OMat-S 1.0 and PET-MAD-S 1.6 proposed structures and shaped the optimiser's steps, and give none of the values. r²SCAN relaxed them with quicker settings: a coarse 2×2×2 k-mesh, a smearing of 0.2 eV, a cutoff of 400 eV, and softer PAW datasets, some with fewer semicore shells. Those also gave the guest's force constants, by central differences with the host held still. Its final energies are single points at 500 eV, with the recommended or harder datasets, on a 5×5×5 mesh in the coarse mesh's density (Harris's energy), extrapolated from a smearing of 0.1 eV to none. For those each structure was given any symmetry that it had within 0.1 Å, and stretched to those datasets' lattice, which was relaxed at 800 eV. r²SCAN+rVV10, PBEsol and RPBE gave single points at those structures on the coarse mesh, stretched to each one's own lattice (for r²SCAN+rVV10 only to first order, by the pressure), and take r²SCAN's correction for the mesh and its force constants. Each relaxed its own gases and elements.", "search": "Each potential relaxed the guest from starts all over the crystal and within 2.8 Å of each vacancy, and shook the lowest forms. r²SCAN screened the unlike low ones by single points, and relaxed the likeliest. A lower form can be missed, and the guest meets no other defect or guest. Twenty random cases were searched again, harder and from another seed but with the same potentials. They gave no lower interstitial, and one trap that was 0.04 eV lower. ", "definitions": "A solution energy is that of putting one guest atom in the crystal, in the lowest form found, and is positive where that costs energy. It's static unless it has the zero-point energies, of the guest and the gas alone. At a vacancy the guest may take the empty site or lie beside it, and the removed atom joins the host. A binding energy is that gained when an interstitial guest meets a vacancy that is already there. A solubility is the guests per host atom in equilibrium with 1 bar of each named gas, for an ideal gas and guests that don't meet. Above about −2 it only says how far the guest's activity must fall for the solution to be dilute, and any compound that the guest forms with the host would cap it. Values at a temperature count the guest's own harmonic vibrations and its equivalent places, but not the host's vibrations, expansion, melting or changes of phase, which can be worth a decade or two. A relaxation volume is the defect's swelling of the crystal at a fixed shape: the rise in the cell's pressure times its volume, over the bulk modulus for an even scaling of the perfect crystal. A free crystal's can differ much where the crystal is anisotropic or its atoms shift under pressure, and a small one even in sign. The strain energy is roughly what the even swelling would release, and hasn't been taken off.", "known_errors": "We found no sound measurement for this sort of guest and host, so these values are unchecked. In tests, a still finer mesh moved solution and binding energies by up to 0.07 eV (6%) in eight cases, harder datasets at 600 eV by up to 0.04 eV (1%) in six, and a self-consistent density moved five solution energies by up to 0.03 eV (1%). Seventeen metals' vacancies were within 3% of a second program's. The fine mesh's own correction can be 0.6 eV (20 to 60%), so the other methods, which borrow it, aren't wholly independent. The cell's size wasn't tested. Relaxation volumes come from the coarse mesh, and were up to 12% off for five interstitials, and probably about 20% for copper's vacancy, though one doubtful test gave 50%.", "doubts": ["In tests with spin in another program, r²SCAN gave this crystal moments, alone or around a vacancy, which are probably an error of that functional. These runs leave them out."], "host": {"name": "V", "structure": "body-centred cubic", "space_group": "Im-3m (229)", "r²SCAN lattice constants, Å": [2.986, 2.986, 2.986], "r²SCAN bulk modulus, under a uniform stretch with no relaxation, GPa": 194, "supercell": "108 sites, about 13 Å or more from their images"}, "forms": {"as an interstitial": {"solution energy, eV": {"from Cl₂ gas": {"static": {"r²SCAN": 0.73, "r²SCAN+rVV10": 0.58, "PBEsol": 0.71, "RPBE": 1.44}, "with zero-point energies": {"r²SCAN": 0.79, "r²SCAN+rVV10": 0.64, "PBEsol": 0.76, "RPBE": 1.5}}, "from HCl, leaving H₂": {"static": {"r²SCAN": 1.71, "r²SCAN+rVV10": 1.54, "PBEsol": 1.64, "RPBE": 2.35}, "with zero-point energies": {"r²SCAN": 1.73, "r²SCAN+rVV10": 1.57, "PBEsol": 1.67, "RPBE": 2.38}}}, "agreement": "r²SCAN, r²SCAN+rVV10, PBEsol and RPBE put the static solution energy from Cl₂ gas from 0.58 to 1.44 eV, a spread of 118% of r²SCAN's value.", "log₁₀ of the solubility in this form": {"under Cl₂": {"100 °C": {"r²SCAN": -15.1, "r²SCAN+rVV10": -13.0, "PBEsol": -14.7, "RPBE": -24.7}, "400 °C": {"r²SCAN": -10.4, "r²SCAN+rVV10": -9.3, "PBEsol": -10.2, "RPBE": -15.8}, "800 °C": {"r²SCAN": -8.2, "r²SCAN+rVV10": -7.5, "PBEsol": -8.1, "RPBE": -11.6}}, "under HCl and H₂": {"100 °C": {"r²SCAN": -28.4, "r²SCAN+rVV10": -26.2, "PBEsol": -27.5, "RPBE": -37.1}, "400 °C": {"r²SCAN": -18.0, "r²SCAN+rVV10": -16.8, "PBEsol": -17.5, "RPBE": -22.8}, "800 °C": {"r²SCAN": -13.1, "r²SCAN+rVV10": -12.3, "PBEsol": -12.8, "RPBE": -16.1}}}, "r²SCAN's lowest form": {"form": "The guest lies 1.49 Å from the nearest site, which is one of V.", "guest's nearest atoms' distances, Å": {"V": [2.12, 2.12, 2.23, 2.23, 2.23, 2.23]}, "guest's Bader charge, e": -1.33, "guest's Bader volume, Å³": 14.5, "quanta of the guest's vibrations, meV": [45, 45, 59], "relaxation volume, Å³": 17.1, "strain energy of the fixed cell, eV": 0.12, "atoms around the guest (x y z from it, Å)": "V 0.00 0.00 -2.12; V 0.00 0.00 2.12; V 1.57 -1.57 0.00; V -1.57 1.57 0.00; V 1.57 1.57 0.00; V -1.57 -1.57 0.00; V 0.00 -3.01 1.54; V -3.01 0.00 1.54; V 3.01 0.00 -1.54; V 0.00 3.01 -1.54; V 3.01 0.00 1.54; V 0.00 3.01 1.54; V 0.00 -3.01 -1.54; V -3.01 0.00 -1.54"}}, "at a vacancy": {"lone vacancy's formation energy, eV": {"r²SCAN": 2.6, "r²SCAN+rVV10": 2.69, "PBEsol": 2.57, "RPBE": 2.38}, "solution energy, with the making of the vacancy, eV": {"from Cl₂ gas": {"static": {"r²SCAN": 0.96, "r²SCAN+rVV10": 0.79, "PBEsol": 0.75, "RPBE": 1.5}, "with zero-point energies": {"r²SCAN": 0.97, "r²SCAN+rVV10": 0.8, "PBEsol": 0.77, "RPBE": 1.52}}, "from HCl, leaving H₂": {"static": {"r²SCAN": 1.93, "r²SCAN+rVV10": 1.75, "PBEsol": 1.69, "RPBE": 2.41}, "with zero-point energies": {"r²SCAN": 1.92, "r²SCAN+rVV10": 1.74, "PBEsol": 1.67, "RPBE": 2.4}}}, "binding energy, eV": {"static": {"r²SCAN": 2.38, "r²SCAN+rVV10": 2.48, "PBEsol": 2.53, "RPBE": 2.32}, "with zero-point energies": {"r²SCAN": 2.42, "r²SCAN+rVV10": 2.53, "PBEsol": 2.57, "RPBE": 2.36}}, "agreement": "r²SCAN, r²SCAN+rVV10, PBEsol and RPBE put the static binding energy from 2.32 to 2.53 eV, a spread of 9% of r²SCAN's value.", "log₁₀ of the vacancies per host atom that would trap half of the guests": {"100 °C": {"r²SCAN": -33.8, "r²SCAN+rVV10": -35.2, "PBEsol": -35.8, "RPBE": -33.0}, "400 °C": {"r²SCAN": -19.4, "r²SCAN+rVV10": -20.2, "PBEsol": -20.5, "RPBE": -18.9}, "800 °C": {"r²SCAN": -12.7, "r²SCAN+rVV10": -13.2, "PBEsol": -13.4, "RPBE": -12.4}}, "log₁₀ of the solubility in this form, with vacancies in equilibrium": {"under Cl₂": {"100 °C": {"r²SCAN": -16.5, "r²SCAN+rVV10": -14.2, "PBEsol": -13.7, "RPBE": -23.8}, "400 °C": {"r²SCAN": -10.5, "r²SCAN+rVV10": -9.3, "PBEsol": -9.0, "RPBE": -14.6}, "800 °C": {"r²SCAN": -7.7, "r²SCAN+rVV10": -6.9, "PBEsol": -6.8, "RPBE": -10.3}}, "under HCl and H₂": {"100 °C": {"r²SCAN": -29.8, "r²SCAN+rVV10": -27.4, "PBEsol": -26.5, "RPBE": -36.3}, "400 °C": {"r²SCAN": -18.1, "r²SCAN+rVV10": -16.8, "PBEsol": -16.3, "RPBE": -21.7}, "800 °C": {"r²SCAN": -12.6, "r²SCAN+rVV10": -11.8, "PBEsol": -11.5, "RPBE": -14.9}}}, "in r²SCAN": {"form": "The guest is on a site of V, 0.55 Å from its centre.", "guest's nearest atoms' distances, Å": {"V": [2.29, 2.48, 2.48, 2.48, 2.75, 2.75, 2.75, 2.75, 2.75, 2.75]}, "guest's Bader charge, e": -1.04, "guest's Bader volume, Å³": 16.4, "quanta of the guest's vibrations, meV": [18, 18, 31], "relaxation volume, Å³": 1.5, "strain energy of the fixed cell, eV": 0.0, "atoms around the guest (x y z from it, Å)": "V 1.32 -1.32 1.32; V 1.19 1.82 1.19; V 1.19 -1.19 -1.82; V -1.82 -1.19 1.19; V 2.72 0.29 -0.29; V -0.29 0.29 2.72; V -0.29 -2.72 -0.29; V 1.05 1.80 -1.80; V -1.80 1.80 1.05; V -1.80 -1.05 -1.80; V -1.89 1.89 -1.89; V -0.35 3.44 -0.35; V -0.35 0.35 -3.44; V -3.44 0.35 -0.35"}}}, "run_times": ["a perfect crystal, relaxed in r²SCAN in VASP, 3 runs (1 atoms): 53 to 103 s each on 32 vCPUs (AMD EPYC, Intel Xeon).", "a perfect crystal, relaxed in PBEsol in VASP, 2 runs (1 atoms): 34 to 40 s each on 32 vCPUs (AMD EPYC, Intel Xeon).", "a perfect crystal, relaxed in RPBE in VASP, 2 runs (1 atoms): 36 to 37 s each on 32 vCPUs (Intel Xeon).", "a perfect crystal, relaxed in r²SCAN+rVV10 in VASP, 2 runs (1 atoms): 78 to 111 s each on 32 vCPUs (AMD EPYC).", "a reference gas, relaxed in r²SCAN in VASP, with its vibrations, 3 runs (2 atoms): 197 to 272 s each on 16 vCPUs (AMD EPYC).", "a reference gas, relaxed in PBEsol in VASP, with its vibrations, 3 runs (2 atoms): 118 to 195 s each on 16 vCPUs (AMD EPYC).", "a reference gas, relaxed in RPBE in VASP, with its vibrations, 3 runs (2 atoms): 90 to 118 s each on 16 vCPUs (AMD EPYC).", "a reference gas, relaxed in r²SCAN+rVV10 in VASP, with its vibrations, 3 runs (2 atoms): 550 to 918 s each on 16 vCPUs (AMD EPYC).", "single points in r²SCAN and r²SCAN+rVV10 in VASP, with Bader charges by critic2, and r²SCAN's levels on the fine mesh, 5 runs (107 to 109 atoms): 4,660 to 7,880 s each on 32 vCPUs (AMD EPYC).", "a PBEsol single point in VASP, on the coarse mesh, 5 runs (107 to 109 atoms): 1,261 to 1,679 s each on 16 vCPUs (AMD EPYC, Intel Xeon).", "a RPBE single point in VASP, on the coarse mesh, 5 runs (107 to 109 atoms): 1,158 to 1,860 s each on 16 vCPUs (AMD EPYC, Intel Xeon).", "a search for forms and paths with the learned potential PET-OMat-S 1.0, which only proposes structures (109 atoms): 216 s on 8 vCPUs (Intel Xeon).", "a search for forms and paths with the learned potential PET-MAD-S 1.6, which only proposes structures (109 atoms): 676 s on 8 vCPUs (AMD EPYC).", "the choice of the next runs, with any further paths from the learned potential PET-OMat-S 1.0, 3 runs: 1 to 2 s each on 4 vCPUs (AMD EPYC, Intel Xeon).", "a r²SCAN single point in VASP, to screen a proposed structure, 8 runs (108 to 109 atoms): 1,182 to 2,841 s each on 16 vCPUs (AMD EPYC, Intel Xeon).", "a r²SCAN relaxation in VASP, with the guest's force constants, 4 runs (108 to 109 atoms): 4,140 to 13,659 s each on 32 vCPUs (AMD EPYC).", "a r²SCAN search for a saddle in VASP, with the guest's force constants and a descent to its ends (109 atoms): 8,650 s on 32 vCPUs (Intel Xeon).", "PBEsol single points in VASP, with and without spin, 3 runs (108 to 109 atoms): 3,384 to 3,558 s each on 16 vCPUs (Intel Xeon).", "a search for single sites' forms with the learned potential PET-MAD-S 1.6, which only proposes structures (107 atoms): 223 s on 4 vCPUs (AMD EPYC).", "a search for single sites' forms with the learned potential PET-OMat-S 1.0, which only proposes structures (107 atoms): 141 s on 4 vCPUs (AMD EPYC).", "a r²SCAN relaxation in VASP (107 atoms): 2,566 s on 32 vCPUs (AMD EPYC).", "a search for the guest's forms at a vacancy with the learned potential PET-OMat-S 1.0, which only proposes structures (108 atoms): 154 s on 8 vCPUs (AMD EPYC).", "a search for the guest's forms at a vacancy with the learned potential PET-MAD-S 1.6, which only proposes structures (108 atoms): 246 s on 8 vCPUs (AMD EPYC)."]}